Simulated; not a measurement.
{"series": "added HCl, on bare monoclinic WO₃(001)", "what_changes": "the coverage", "about": "These values are gathered from the members' own records, and the series may have further members that aren't given here. A pair of members is compared in the methods that have both. The methods disagree on it if two put it in opposite orders, each by more than any stated margin, and it's otherwise too close to tell if one is within that margin. Signs are counted likewise. A percentage is null where the mean size is within the margin. Agreement between methods doesn't show that they're right.", "quantities": [{"quantity": "the mean energy of HCl(g) → HCl(surface, split or whole), in eV", "methods_and_checks": ["r²SCAN+rVV10, on the lowest structures that a search on learned potentials and DFT's relaxations found. A mean or a change counts from the starting surface. RPBE, rev-vdW-DF2 and HSE06 are single points on the r²SCAN+rVV10 structures and lattice, and of those only rev-vdW-DF2 has dispersion. The cell keeps the untreated lattice, so a modified layer can be strained. Energies have no zero-point, thermal or spin–orbit terms, and none is a barrier. These values haven't been checked against measurements."], "members": [{"member": "0.9 per nm², or 1/2 for each (1×1) cell of the unreconstructed face", "note": "The added atoms lie on the surface, and break none of its back bonds. Still whole: 0 of the 1 HCl.", "r²SCAN+rVV10": -0.71, "RPBE": 0.26, "rev-vdW-DF2": -0.54, "HSE06": -0.22}, {"member": "1.8 per nm², or 1 for each (1×1) cell of the unreconstructed face", "note": "The added atoms lie on the surface, and break none of its back bonds. Still whole: 0 of the 2 HCl. Formed, and still on the surface: 1 H₂O (1 bonded to an atom of the surface).", "r²SCAN+rVV10": -0.92, "RPBE": 0.04, "rev-vdW-DF2": -0.75, "HSE06": -0.44}, {"member": "2.8 per nm², or 3/2 for each (1×1) cell of the unreconstructed face", "note": "The added atoms lie on the surface, and break none of its back bonds. Still whole: 0 of the 3 HCl. Formed, and still on the surface: 1 H₂O (1 bonded to an atom of the surface).", "r²SCAN+rVV10": -0.92, "RPBE": 0.05, "rev-vdW-DF2": -0.75, "HSE06": -0.45}, {"member": "3.7 per nm², or 2 for each (1×1) cell of the unreconstructed face", "note": "The added atoms lie on the surface, and break none of its back bonds. Still whole: 0 of the 4 HCl.", "r²SCAN+rVV10": -0.93, "RPBE": 0.11, "rev-vdW-DF2": -0.75, "HSE06": -0.43}, {"member": "5.5 per nm², or 3 for each (1×1) cell of the unreconstructed face", "note": "The added atoms lie on the surface, and break none of its back bonds. Still whole: 0 of the 6 HCl. Formed, and still on the surface: 2 H₃O⁺.", "r²SCAN+rVV10": -0.85, "RPBE": -0.03, "rev-vdW-DF2": -0.72, "HSE06": -0.46}], "agreement": {"margin": 0.03, "all methods": {"on_each_member's_sign": {"agree": 0, "disagree": 4, "too_close_to_tell": 1}, "on_each_pair's_order": {"agree": 4, "disagree": 3, "too_close_to_tell": 3}}, "RPBE against r²SCAN+rVV10": {"on_each_member's_sign": {"agree": 0, "disagree": 4, "too_close_to_tell": 1}, "on_each_pair's_order": {"agree": 4, "disagree": 3, "too_close_to_tell": 3}, "mean_difference": 0.952, "mean_absolute_difference_as_percent_of_the_mean_size": 109.9, "mean_absolute_difference_in_changes_between_members_as_percent_of_their_mean_size": 88.2}, "rev-vdW-DF2 against r²SCAN+rVV10": {"on_each_member's_sign": {"agree": 5, "disagree": 0}, "on_each_pair's_order": {"agree": 4, "disagree": 0, "too_close_to_tell": 6}, "mean_difference": 0.164, "mean_absolute_difference_as_percent_of_the_mean_size": 18.9, "mean_absolute_difference_in_changes_between_members_as_percent_of_their_mean_size": 19.6}, "HSE06 against r²SCAN+rVV10": {"on_each_member's_sign": {"agree": 5, "disagree": 0}, "on_each_pair's_order": {"agree": 4, "disagree": 0, "too_close_to_tell": 6}, "mean_difference": 0.466, "mean_absolute_difference_as_percent_of_the_mean_size": 53.8, "mean_absolute_difference_in_changes_between_members_as_percent_of_their_mean_size": 47.1}}}, {"quantity": "the rise of the vacuum level over the slab's inside, in eV", "methods_and_checks": ["r²SCAN+rVV10, on the lowest structures that a search on learned potentials and DFT's relaxations found. A mean or a change counts from the starting surface. RPBE, rev-vdW-DF2 and HSE06 are single points on the r²SCAN+rVV10 structures and lattice, and of those only rev-vdW-DF2 has dispersion. The cell keeps the untreated lattice, so a modified layer can be strained. Energies have no zero-point, thermal or spin–orbit terms, and none is a barrier. These values haven't been checked against measurements."], "members": [{"member": "0.9 per nm², or 1/2 for each (1×1) cell of the unreconstructed face", "r²SCAN+rVV10": 0.19, "RPBE": 0.19, "rev-vdW-DF2": 0.17, "HSE06": 0.2}, {"member": "1.8 per nm², or 1 for each (1×1) cell of the unreconstructed face", "r²SCAN+rVV10": 0.04, "RPBE": 0.05, "rev-vdW-DF2": 0.01, "HSE06": 0.04}, {"member": "2.8 per nm², or 3/2 for each (1×1) cell of the unreconstructed face", "r²SCAN+rVV10": 0.15, "RPBE": 0.16, "rev-vdW-DF2": 0.1, "HSE06": 0.17}, {"member": "3.7 per nm², or 2 for each (1×1) cell of the unreconstructed face", "r²SCAN+rVV10": 0.48, "RPBE": 0.49, "rev-vdW-DF2": 0.41, "HSE06": 0.53}, {"member": "5.5 per nm², or 3 for each (1×1) cell of the unreconstructed face", "r²SCAN+rVV10": -0.09, "RPBE": -0.08, "rev-vdW-DF2": -0.15, "HSE06": -0.08}], "agreement": {"margin": 0.03, "all methods": {"on_each_member's_sign": {"agree": 4, "disagree": 0, "too_close_to_tell": 1}, "on_each_pair's_order": {"agree": 9, "disagree": 0, "too_close_to_tell": 1}}, "RPBE against r²SCAN+rVV10": {"on_each_member's_sign": {"agree": 5, "disagree": 0}, "on_each_pair's_order": {"agree": 9, "disagree": 0, "too_close_to_tell": 1}, "mean_difference": 0.008, "mean_absolute_difference_as_percent_of_the_mean_size": 4.2, "mean_absolute_difference_in_changes_between_members_as_percent_of_their_mean_size": 1.6}, "rev-vdW-DF2 against r²SCAN+rVV10": {"on_each_member's_sign": {"agree": 4, "disagree": 0, "too_close_to_tell": 1}, "on_each_pair's_order": {"agree": 10, "disagree": 0}, "mean_difference": -0.046, "mean_absolute_difference_as_percent_of_the_mean_size": 24.2, "mean_absolute_difference_in_changes_between_members_as_percent_of_their_mean_size": 10.1}, "HSE06 against r²SCAN+rVV10": {"on_each_member's_sign": {"agree": 5, "disagree": 0}, "on_each_pair's_order": {"agree": 9, "disagree": 0, "too_close_to_tell": 1}, "mean_difference": 0.018, "mean_absolute_difference_as_percent_of_the_mean_size": 9.5, "mean_absolute_difference_in_changes_between_members_as_percent_of_their_mean_size": 8.5}}}, {"quantity": "the energy to take off WO₂Cl₂(g), in eV", "methods_and_checks": ["r²SCAN+rVV10. Each value is one local removal from the lowest structure that a search found, with ligands from within 5 Å. What stays behind was only relaxed, so a value is an upper bound, and can jump by several eV between members with the atom that was within reach and how well its hole heals. All the methods share those structures, so their agreement doesn't make such a jump a trend in etching. None has been checked against a measurement. RPBE, rev-vdW-DF2 and HSE06 are single points on the r²SCAN+rVV10 structures and lattice, and of those only rev-vdW-DF2 has dispersion. The cell keeps the untreated lattice, so a modified layer can be strained. Energies have no zero-point, thermal or spin–orbit terms, and none is a barrier."], "members": [{"member": "1.8 per nm², or 1 for each (1×1) cell of the unreconstructed face", "note": "Bonds cut: 5 W–O and 1 W–Cl. It had 3 of its 4 ligands, and took 1 from other atoms.", "r²SCAN+rVV10": 4.45, "RPBE": 1.21, "rev-vdW-DF2": 3.8, "HSE06": 2.85}, {"member": "2.8 per nm², or 3/2 for each (1×1) cell of the unreconstructed face", "note": "Bonds cut: 5 W–O, 1 O–H and 2 W–Cl. It had 2 of its 4 ligands, and took 2 from other atoms.", "r²SCAN+rVV10": 4.18, "RPBE": 0.86, "rev-vdW-DF2": 3.53, "HSE06": 2.53}, {"member": "3.7 per nm², or 2 for each (1×1) cell of the unreconstructed face", "note": "Bonds cut: 6 W–O and 2 W–Cl. It had 2 of its 4 ligands, and took 2 from other atoms.", "r²SCAN+rVV10": 4.14, "RPBE": 0.61, "rev-vdW-DF2": 3.47, "HSE06": 2.51}, {"member": "5.5 per nm², or 3 for each (1×1) cell of the unreconstructed face", "note": "Bonds cut: 5 W–O and 1 W–Cl. It had 3 of its 4 ligands, and took 1 from other atoms.", "r²SCAN+rVV10": 4.21, "RPBE": 0.78, "rev-vdW-DF2": 3.57, "HSE06": 2.67}], "agreement": {"margin": 0.03, "all methods": {"on_each_member's_sign": {"agree": 4, "disagree": 0}, "on_each_pair's_order": {"agree": 4, "disagree": 1, "too_close_to_tell": 1}}, "RPBE against r²SCAN+rVV10": {"on_each_member's_sign": {"agree": 4, "disagree": 0}, "on_each_pair's_order": {"agree": 5, "disagree": 0, "too_close_to_tell": 1}, "mean_difference": -3.38, "mean_absolute_difference_as_percent_of_the_mean_size": 79.6, "mean_absolute_difference_in_changes_between_members_as_percent_of_their_mean_size": 102.1}, "rev-vdW-DF2 against r²SCAN+rVV10": {"on_each_member's_sign": {"agree": 4, "disagree": 0}, "on_each_pair's_order": {"agree": 5, "disagree": 0, "too_close_to_tell": 1}, "mean_difference": -0.652, "mean_absolute_difference_as_percent_of_the_mean_size": 15.4, "mean_absolute_difference_in_changes_between_members_as_percent_of_their_mean_size": 9.4}, "HSE06 against r²SCAN+rVV10": {"on_each_member's_sign": {"agree": 4, "disagree": 0}, "on_each_pair's_order": {"agree": 4, "disagree": 0, "too_close_to_tell": 2}, "mean_difference": -1.6, "mean_absolute_difference_as_percent_of_the_mean_size": 37.8, "mean_absolute_difference_in_changes_between_members_as_percent_of_their_mean_size": 37.5}}}, {"quantity": "the energy to take off H₂O(g), in eV", "methods_and_checks": ["r²SCAN+rVV10. Each value is one local removal from the lowest structure that a search found, with ligands from within 5 Å. What stays behind was only relaxed, so a value is an upper bound, and can jump by several eV between members with the atom that was within reach and how well its hole heals. All the methods share those structures, so their agreement doesn't make such a jump a trend in etching. None has been checked against a measurement. RPBE, rev-vdW-DF2 and HSE06 are single points on the r²SCAN+rVV10 structures and lattice, and of those only rev-vdW-DF2 has dispersion. The cell keeps the untreated lattice, so a modified layer can be strained. Energies have no zero-point, thermal or spin–orbit terms, and none is a barrier."], "members": [{"member": "1.8 per nm², or 1 for each (1×1) cell of the unreconstructed face", "note": "Bonds cut: 1 W–O. It had 2 of its 2 ligands already.", "r²SCAN+rVV10": 1.42, "RPBE": 0.51, "rev-vdW-DF2": 1.23, "HSE06": 0.99}, {"member": "2.8 per nm², or 3/2 for each (1×1) cell of the unreconstructed face", "note": "Bonds cut: 1 W–O. It had 2 of its 2 ligands already.", "r²SCAN+rVV10": 1.3, "RPBE": 0.38, "rev-vdW-DF2": 1.1, "HSE06": 0.89}, {"member": "3.7 per nm², or 2 for each (1×1) cell of the unreconstructed face", "note": "Bonds cut: 2 W–O and 2 O–H. It had none of its 2 ligands, and took 2 from other atoms.", "r²SCAN+rVV10": 2.38, "RPBE": 1.21, "rev-vdW-DF2": 2.12, "HSE06": 1.9}, {"member": "5.5 per nm², or 3 for each (1×1) cell of the unreconstructed face", "note": "Bonds cut: 1 O–H. It had 2 of its 2 ligands already.", "r²SCAN+rVV10": 0.93, "RPBE": 0.61, "rev-vdW-DF2": 0.86, "HSE06": 0.81}], "agreement": {"margin": 0.03, "all methods": {"on_each_member's_sign": {"agree": 4, "disagree": 0}, "on_each_pair's_order": {"agree": 4, "disagree": 2}}, "RPBE against r²SCAN+rVV10": {"on_each_member's_sign": {"agree": 4, "disagree": 0}, "on_each_pair's_order": {"agree": 4, "disagree": 2}, "mean_difference": -0.83, "mean_absolute_difference_as_percent_of_the_mean_size": 55.1, "mean_absolute_difference_in_changes_between_members_as_percent_of_their_mean_size": 57.3}, "rev-vdW-DF2 against r²SCAN+rVV10": {"on_each_member's_sign": {"agree": 4, "disagree": 0}, "on_each_pair's_order": {"agree": 6, "disagree": 0}, "mean_difference": -0.18, "mean_absolute_difference_as_percent_of_the_mean_size": 11.9, "mean_absolute_difference_in_changes_between_members_as_percent_of_their_mean_size": 13.0}, "HSE06 against r²SCAN+rVV10": {"on_each_member's_sign": {"agree": 4, "disagree": 0}, "on_each_pair's_order": {"agree": 6, "disagree": 0}, "mean_difference": -0.36, "mean_absolute_difference_as_percent_of_the_mean_size": 23.9, "mean_absolute_difference_in_changes_between_members_as_percent_of_their_mean_size": 24.6}}}]}